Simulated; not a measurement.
{"formula": "Hf15Zr", "space_group": "P-6m2", "property": "plasma frequency and Fermi velocity", "method": {"name": "r²SCAN", "program": "The DFT code and BoltzTraP2 26.3.1", "known_error": "In our tests on 28 metals, its plasma frequencies missed the measured ones by 13% in the median and were mostly too high, most of all in the magnets Fe and FeSn, at 1.7 and 2.6 times the measured."}, "notes": ["BoltzTraP2 interpolated the bands from 850 irreducible k-points. The sums over the Fermi surface are at 300 K, without spin–orbit coupling. The plasma frequency is Drude's, unscreened. All electrons are taken to have one mean free path λ, which isn't calculated. Correlations that make electrons heavier are left out."], "structure": {"cell": {"a": 6.402, "c": 10.113}, "sites": [["Hf", "1a", 0, 0, 0], ["Hf", "2h", "1/3", "2/3", 0.2503], ["Hf", "3j", 0.4997, 0.5003, 0], ["Hf", "3k", 0.5002, 0.4998, 0.5], ["Hf", "6n", 0.833, 0.167, 0.249], ["Zr", "1b", 0, 0, 0.5]], "relaxed_in": "r²SCAN", "starting_structure": "a guess, made by putting other elements into another crystal's structure, and relaxing or resizing it with learned potentials"}, "values": {"plasma_frequency_eV": 4.08, "rms_fermi_velocity_1e5_m_per_s": 4.82, "resistivity_times_mean_free_path_1e-16_ohm_m2": 14.9, "lowest_plasma_frequency_eV": 4.06, "highest_plasma_frequency_eV": 4.11, "resistivity_times_mean_free_path_along_best_axis_1e-16_ohm_m2": 13.7, "resistivity_times_mean_free_path_along_worst_axis_1e-16_ohm_m2": 15.6}, "ground_state": {"method": "r²SCAN", "program": "dft", "energy_above_hull_meV_per_atom": 4, "magnetic_order": "none"}, "notes_on_the_results": {"notes": ["The plasma frequency is 4.06 eV in the ab plane and 4.11 along c, with a root mean square of 4.08. On their own k-mesh, these sums have 0.62 states per eV and atom at the Fermi level.", "The resistivity times λ is 15.6 × 10⁻¹⁶ Ω m² in the ab plane and 13.7 along c, with a harmonic mean of 14.9."]}, "run_times": {"this_property": ["r²SCAN single point with band energies, 9 runs (16 atoms, 144 k-points): from 32 s (bands at 30 k-points) to 4.5 min (bands at 320 k-points) on 16 vCPUs, summing to 21 min.", "BoltzTraP2, band interpolation and Boltzmann transport, 5 runs (16 atoms): from 4 s (13 bands, 56 irreducible k-points) to 15 s (14 bands, 850 irreducible k-points) on 4 vCPUs (AMD EPYC), summing to 37 s.", "Together these used 5.6 vCPU-hours."]}}